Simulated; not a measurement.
{"property": "binding of a point defect to a dislocation", "host": "W", "host_structure": "bcc", "dislocation": "1/2⟨111⟩ edge dislocation", "burgers_vector": "1/2⟨111⟩, 2.73 Å long", "line": "⟨112⟩", "glide_plane": "{110}", "defect": "Re in place of W", "series": ["Substitutes for W, and its vacancy, at the 1/2⟨111⟩ edge dislocation in W, by defect", "Re in place of W at the dislocations of W, by dislocation", "Substitutional Re at the 1/2⟨111⟩ edge dislocation in bcc elements, by host"], "definition": "The defect's energy in the perfect crystal less that at its best place found at the core, each over the same cell without it, so that a positive value means attraction. The defect is defined by the atoms added and removed, and may take any shape.", "cell": "A periodic cell of 609 atoms, 7.7 Å long along the line, has two straight dislocations of opposite sign. Each lies 24 Å from the nearest other, and the cell was strained to cancel its mean normal stresses across the line, which leaves shear stresses of up to 0.2 GPa. One dislocation takes the defect.", "method": "Plane-wave PAW DFT in our DFT code, at 0 K, with no vibrations or spin–orbit coupling. Every run has a cutoff of 330 eV (the middle of its fade, and below the program's default for many elements), with our DFT code's larger frozen core for W, and Gaussian smearing of 0.25 eV. PBEsol relaxed the structures, at its own lattice. The values in r²SCAN and RPBE are single points on those, scaled to each one's own volume. Each supercell's energy follows our DFT code's search for lower electronic states, magnetic ones included. The reference is a perfect supercell of 216 atoms with the same length along the line. Forces are under 0.02 eV/Å, with the atoms over 11 Å across the line from the defect held, on a 1×1×2 k-mesh that is shifted by a quarter step. Half-shifted meshes of 2×2×8 and 3×3×8 in the two cells, run from the same moments with no new search, change PBEsol's binding by -0.02 eV, which is added to each method's value. They also decide between places within 0.08 eV.", "search": "At the core the learned potential PET-MAD made 48 relaxations, from unlike sites and from random leaps. DFT relaxed 6 structures: the lowest of those and some sites picked for their strain or bonding. The perfect crystal was searched likewise, with 1 in DFT.", "known_errors": "This kind of calculation narrowly missed its check against measurements. r²SCAN gave 9 of 13 bindings within a factor of 1.5 (median error 18%), while H in Al, N in Fe, O in Ta and Ag in Al were 36 to 70% too weak. Differences between like cases had 13 of 16 signs right, but a median error of 53%, where 50% was allowed. That covers only the hosts Al, Fe, Ni, Cu, Ag, Ta and W. In a test with embedded-atom potentials, this cell bound a vacancy 6% more strongly in W and 2% more strongly in Fe than a cell over twice as wide. In 5 DFT repeats, a line at least half as long again changed the binding by 0.015 eV (3%) on average. In 11 random cases, a search twice as wide and from another seed changed none by over 0.03 eV (3%). On nine bindings in Al, Cu, Mo and W, eight of them in smaller cells, r²SCAN in VASP differed by 0.012 eV (2%) on average, and by at most 0.035 eV (9%). On 27 in Al, Nb and Ta it differed by 0.029 eV (4%) on average, and most for Fe, whose moments differed too: by 0.12 eV (14%) in Ta, and by 0.23 eV in Nb, where our DFT code found no binding. In 58 tests of r²SCAN, PBEsol and RPBE on small cells, these settings gave forces within 0.5% of those at 600 eV with the default cores.", "binding_energy_eV": {"PBEsol": 0.53, "r²SCAN": 0.53, "RPBE": 0.52}, "agreement": "All find attraction. They span 0.01 eV, or 2% of their mean size.", "by_place": {"about": "PBEsol's binding at each unlike place that it relaxed, on the relaxations' mesh, plus the finer meshes' change of the best place's binding. So the other rows can be 0.1 eV off.", "columns": ["x from the core's middle (Å)", "y", "the clean site's volume (% over the crystal's)", "nearest atoms", "binding (eV)"], "rows": [[-0.2, -0.7, -2.8, "12 W at 2.48–3.07 Å", 0.53], [0.7, -0.7, -3.0, "12 W at 2.47–3.08 Å", 0.5], [-1.0, -0.7, -2.9, "11 W at 2.46–3.06 Å", 0.49], [-0.2, -2.9, -5.0, "14 W at 2.60–3.13 Å", 0.18], [0.4, 1.8, 16.7, "10 W at 2.61–3.26 Å", 0.0], [-4.7, -14.0, -0.1, "14 W at 2.71–3.16 Å", -0.01, "between the dislocations"]]}, "structures_in_PBEsol": {"about": "Of the main states. Atoms are given in Å from the guest, with z along the line, and at the core y normal to {110}. The crystal's nearest neighbours are 2.73 Å apart. A Löwdin charge depends on its basis, and suits only a comparison of the two places.", "clean_core": {"atoms_unlike_the_crystal's_by_common_neighbour_analysis_in_7.73_ang_of_line": {"other": 12}}, "at_the_core": {"ang_from_the_core's_middle": 0.7, "side": "the extra half-plane's (compressed)", "clean_site's_Voronoi_volume_percent_over_the_crystal's": -2.8, "nearest_atoms": "12 W at 2.48–3.07 Å", "ang_off_its_site": 0.04, "host_atoms_that_moved_over_0.3_bonds": 0, "Lowdin_charge_e": 0.18, "moment_added_to_the_cell_muB": 0.0, "atoms": ["Re 0.00 0.00 0.00", "W 2.48 0.13 0.08", "W -2.48 0.15 -0.07", "W -0.87 -2.18 1.28", "W 0.86 -2.19 -1.27", "W -0.81 0.04 -2.61", "W 0.81 0.03 2.62", "W 0.62 2.39 1.29", "W -0.72 2.39 -1.28", "W 1.66 0.07 -2.50", "W -1.66 0.09 2.51", "W -1.75 -2.16 -1.30", "W 1.73 -2.17 1.31", "W 2.73 2.46 -1.24", "W -2.77 2.48 1.26"]}, "in_the_perfect_crystal": {"nearest_atoms": "14 W at 2.73–3.15 Å", "ang_off_its_site": 0.0, "host_atoms_that_moved_over_0.3_bonds": 0, "Lowdin_charge_e": 0.23, "moment_added_to_the_cell_muB": 0.0, "atoms": ["Re 0.00 0.00 0.00", "W 2.73 0.00 0.00", "W -0.91 -2.23 1.29", "W -2.73 0.00 0.00", "W -0.91 2.23 1.29", "W 0.91 -2.23 -1.29", "W 0.91 2.23 -1.29", "W 0.91 0.00 2.57", "W -0.91 0.00 -2.57", "W -1.82 0.00 2.57", "W 1.82 0.00 -2.57", "W 1.82 -2.22 1.29", "W 1.82 2.23 1.29", "W -1.82 2.22 -1.29", "W -1.82 -2.22 -1.29"]}}, "run_times": ["PBEsol relaxation of the host alone in the dipole's cell, with a search for lower electronic states, in our DFT code (609 atoms): 160 s on one H200.", "a search of a defect's sites and shapes, with the learned potential PET-MAD, 2 runs (216 to 609 atoms): 74 to 161 s each on 16 vCPUs (AMD EPYC).", "PBEsol relaxation of the defect in the dipole's cell, with a search for lower electronic states, in our DFT code, 6 runs (609 atoms): 122 to 134 s each on one H100.", "PBEsol single point of the host alone in the dipole's cell, on a finer mesh, in our DFT code (609 atoms): 91 s on one H200.", "PBEsol single point of the defect in the dipole's cell, on a finer mesh, in our DFT code, 3 runs (609 atoms): 89 to 91 s each on one H100.", "r²SCAN single point of the defect in the dipole's cell, with a search for lower electronic states, in our DFT code (609 atoms): 195 s on one H100.", "r²SCAN single point of the host alone in the dipole's cell, with a search for lower electronic states, in our DFT code (609 atoms): 192 s on one H200.", "RPBE single point of the defect in the dipole's cell, with a search for lower electronic states, in our DFT code (609 atoms): 108 s on one H100.", "RPBE single point of the host alone in the dipole's cell, with a search for lower electronic states, in our DFT code (609 atoms): 109 s on one H200.", "PBEsol relaxation of the host alone in the perfect supercell, with a search for lower electronic states, in our DFT code (216 atoms): 879 s on 8 vCPUs (AMD EPYC).", "PBEsol relaxation of the defect in the perfect supercell, with a search for lower electronic states, in our DFT code (216 atoms): 22 s on one H100.", "PBEsol single point of the host alone in the perfect supercell, on a finer mesh, in our DFT code (216 atoms): 26 s on one H200.", "PBEsol single point of the defect in the perfect supercell, on a finer mesh, in our DFT code (216 atoms): 23 s on one H100.", "r²SCAN single point of the defect in the perfect supercell, with a search for lower electronic states, in our DFT code (216 atoms): 29 s on one H100.", "r²SCAN single point of the host alone in the perfect supercell, with a search for lower electronic states, in our DFT code (216 atoms): 1,447 s on 8 vCPUs (AMD EPYC).", "RPBE single point of the defect in the perfect supercell, with a search for lower electronic states, in our DFT code (216 atoms): 19 s on one H100.", "RPBE single point of the host alone in the perfect supercell, with a search for lower electronic states, in our DFT code (216 atoms): 934 s on 8 vCPUs (AMD EPYC)."]}